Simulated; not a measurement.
{"formula": "NaBi(SO4)2", "space_group": "P2_1/m", "property": "orbital make-up of the electronic states", "method": {"name": "r²SCAN, with Löwdin's projections of the states", "program": "our DFT code", "known_error": "In our tests on 61 crystals, our DFT code and VASP agreed within 0.05 eV on a centre and 1 point on a share nine times in ten, but another choice of orbitals often changes a share by 10 to 60% of itself, and typically moves a centre by 0.1 eV, or by 0.3 for an early metal's d and 0.7 for a metal's p."}, "notes": ["Our DFT code projects the states on free atoms' orbitals, made orthogonal by Löwdin's method, and our own script averages over energy, so counts and shares are approximate.", "A shell's centre is the mean energy of the middle 80% of its filled states, over all its element's atoms, and its marks are the means around their 10% and 90% points. Its count includes its share of the bonds, so a formally empty shell has one too.", "What a shell has below the lowest energy that is counted, as in the 2s bands of N, O and F, is left out, so its count can be short.", "Energies are from the valence-band top, and states are counted down to −12 eV, or −17 for Bi 6s. A shell may have gaps between its marks, so its centre is a mean and needn't be a level. Weight in a distant band can pull a mark far out, and the centre too.", "The shares of the highest filled and the lowest empty state are means over any states that are degenerate with them. Those within 0.3 eV can differ, since a flatter band nearby can outweigh that state.", "The rest of the states lies in shells that aren't named, such as most elements' outer s, or in no orbital, as between the atoms. Most metals' empty p shells aren't projected on, so their neighbours' counts and shares take in part of that weight.", "These states are calculated without spin–orbit coupling, which would split Bi 6p.", "The remaining notes are on the crystal's structure and ground state.", "With spin–orbit coupling a gap in r²SCAN is usually too narrow, so it needn't be nearer the real one than the gap without."], "values": {"filled_shells": {"Bi 6s": {"electrons_per_atom": 1.9, "centre_eV": -7.84, "lower_mark_eV": -10.8, "upper_mark_eV": -1.1}, "Bi 6p": {"electrons_per_atom": 1.2, "centre_eV": -4.92, "lower_mark_eV": -8.6, "upper_mark_eV": -1.6}, "S 3p": {"electrons_per_atom": 1.2, "centre_eV": -6.02, "lower_mark_eV": -7.0, "upper_mark_eV": -3.9}, "O 2p": {"electrons_per_atom": 4.9, "centre_eV": -2.8, "lower_mark_eV": -6.9, "upper_mark_eV": -0.4}}, "shares_within_0.3_eV_of_the_valence_band_top_percent": {"O 2p": 95, "Bi 6s": 3, "the rest": 1}, "shares_within_0.3_eV_of_the_conduction_band_bottom_percent": {"Bi 6p": 70, "O 2p": 10, "S 3p": 4, "the rest": 16}, "shares_of_the_highest_filled_state_percent": {"O 2p": 88, "Bi 6s": 9, "the rest": 2}, "shares_of_the_lowest_empty_state_percent": {"Bi 6p": 71, "O 2p": 9, "S 3p": 6, "the rest": 15}}, "structure": {"cell": {"a": 4.736, "b": 7.09, "c": 9.497, "beta": 96.14}, "sites": [["Na", "2e", 0.1517, 0.25, 0.3313], ["Bi", "2e", 0.1417, 0.25, 0.8169], ["S", "2e", 0.6502, 0.25, 0.0798], ["S", "2e", 0.664, 0.25, 0.5814], ["O", "2e", 0.3426, 0.25, 0.0885], ["O", "2e", 0.3575, 0.25, 0.6056], ["O", "2e", 0.6833, 0.25, 0.4304], ["O", "2e", 0.6897, 0.25, 0.9244], ["O", "4f", 0.1901, 0.5839, 0.345], ["O", "4f", 0.2101, 0.5828, 0.8518]], "relaxed_in": "r²SCAN", "starting_structure": "a guess, made by putting other elements into another crystal's structure, and relaxing or resizing it with learned potentials"}, "ground_state": {"method": "r²SCAN", "program": "our DFT code", "energy_above_hull_meV_per_atom": 0, "magnetic_order": "none"}, "notes_on_the_results": {"notes": ["The remaining notes are on the crystal's structure and ground state.", "Without spin–orbit coupling, a wide gap in r²SCAN of an oxide of Bi is typically within about 10% of the measured edge of absorption."]}, "run_times": {"this_property": ["Our DFT code, r²SCAN single point with density of states (24 atoms, 72 k-points, 576-point k-mesh for the density of states): 47 s on 16 vCPUs (Intel Xeon)."]}}